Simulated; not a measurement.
{"formula": "PdCuAl3", "space_group": "P3m1", "property": "Bader charges", "method": {"name": "r²SCAN, with Bader's analysis of the density", "program": "our DFT code", "known_error": "In our tests on over 100 crystals, our DFT code's and VASP's mean charges of an element differed by 0.01 e in the median, and by about 0.3 e at most, in perchlorates, where our DFT code's match a calculation with all the electrons."}, "notes": ["Sites are numbered by element in the order of the structure's list, and are given only where an element's atoms differ by 0.05 e or more.", "A Bader charge is not an oxidation state: in a salt it's usually smaller, and in an alloy it also counts how the atoms share the space.", "Our own script averages the atoms' charges, and gives any maximum of the density on a bond between two like atoms of a non-metal or metalloid to those atoms.", "Electrons between the atoms, as in an electride, count as an atom's unless the density has a maximum there."], "structure": {"cell": {"a": 4.185, "c": 5.038}, "sites": [["Pd", "1a", 0, 0, 0], ["Cu", "1b", "1/3", "2/3", 0.3054], ["Al", "1a", 0, 0, 0.5045], ["Al", "1b", "1/3", "2/3", 0.7935], ["Al", "1c", "2/3", "1/3", 0.1491]], "relaxed_in": "r²SCAN", "starting_structure": "a guess, made by putting other elements into another crystal's structure, and relaxing or resizing it with learned potentials"}, "values": {"mean_charges_e": {"Pd": -3.12, "Cu": -1.75, "Al": 1.62}, "charges_of_unlike_sites_e": {"Al1": 1.57, "Al2": 1.63, "Al3": 1.67}, "mean_basin_volumes_Å3": {"Pd": 29.2, "Cu": 21.1, "Al": 8.7}}, "ground_state": {"method": "r²SCAN", "program": "our DFT code", "energy_above_hull_meV_per_atom": 0, "magnetic_order": "none"}, "run_times": {"this_property": ["Our DFT code, r²SCAN single point with Bader charges (5 atoms, 1,152 k-points): 25 s on 4 vCPUs (AMD EPYC)."]}}